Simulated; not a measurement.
{"series": "Core-level shifts of the host's atoms around a guest on a site of Ga next to Li on a site of Ga in β-Ga₂O₃", "what_changes": "the guest and the charge, and with them at times the shape or the kind of site", "about": "These values are gathered from the members' own records, and the series may have further members that aren't given here. A pair of members is compared in the methods that have both. The methods disagree on it if two put it in opposite orders, each by more than any stated margin, and it's otherwise too close to tell if one is within that margin. Signs are counted likewise. A percentage is null where the mean size is within the margin. Agreement between methods doesn't show that they're right.", "quantities": [{"quantity": "the O 1s shift of any O that is bonded to H, or else of the defect's own O, or else of the one whose bonds it changes most, or if our count of bonds finds none, of the one within 5.5 Å that has the largest initial-state shift, against its own site in the perfect crystal (or, if it's on none, the mean of the sites), in eV", "methods_and_checks": ["Each is a ΔSCF shift in VASP, with a whole core hole, on r²SCAN's structure in a cell of 170 sites, and is positive for a higher binding energy. A small v is a vacancy. This method missed its lab check: r²SCAN's shifts of hosts' atoms were a mean 56% off those measured for the same bonds at surfaces, at interfaces and in films, mostly too large at charged defects and too small at neutral ones, and its shifts of guests were 89% off. That of Si–H in silicon had the wrong sign, and no metal's line was checked."], "members": [{"member": "Al_Ga–Li_Ga(-2)", "note": "The O is on or near a site of its own, 1.8 Å from the nearest part of the defect, and has 1 Ga at 1.79 Å, 1 Al at 1.80 Å and 1 Li at 2.03 Å. The site of Ga that holds Al is of kind 2 of 2, which has 6 O at 1.94 to 2.07 Å in the perfect crystal. The site of Ga that holds Li is of kind 2 of 2, which has 6 O at 1.94 to 2.07 Å in the perfect crystal.", "r²SCAN": -1.72, "HSE06": -1.77, "PBEsol": -1.67}, {"member": "Ca_Ga–Li_Ga(-1)", "note": "The O is on or near a site of its own, 1.9 Å from the nearest part of the defect, and has 1 O at 1.50 Å, 1 Li at 1.92 Å, 1 Ga at 2.01 Å and 1 Ca at 2.36 Å. The site of Ga that holds Li is of kind 1 of 2, which has 4 O at 1.84 to 1.87 Å in the perfect crystal. The site of Ga that holds Ca is of kind 2 of 2, which has 6 O at 1.94 to 2.07 Å in the perfect crystal. Another O's initial-state shift in r²SCAN is the other way, -1.41 eV against this one's +1.14. With the hole the lowest empty level lies only 0.13 eV in r²SCAN and 0.05 eV in PBEsol above the highest filled one, at this k-point. So some charge may have fallen towards that hole, or another final state may lie close by, and this shift is less sure.", "r²SCAN": 1.2, "HSE06": 1.35, "PBEsol": 1.07}, {"member": "Hf_Ga–Li_Ga(-1)", "note": "The O is on or near a site of its own, 1.9 Å from the nearest part of the defect, and has 1 Ga at 1.81 Å, 1 Hf at 1.94 Å and 1 Li at 2.13 Å. The site of Ga that holds Hf is of kind 2 of 2, which has 6 O at 1.94 to 2.07 Å in the perfect crystal. The site of Ga that holds Li is of kind 2 of 2, which has 6 O at 1.94 to 2.07 Å in the perfect crystal.", "r²SCAN": -0.73, "HSE06": -0.75, "PBEsol": -0.72}, {"member": "In_Ga–Li_Ga(-2)", "note": "The O is on or near a site of its own, 2.1 Å from the nearest part of the defect, and has 2 Ga at 1.81 to 1.97 Å, 1 Li at 2.10 Å and 1 In at 2.13 Å. The site of Ga that holds In is of kind 2 of 2, which has 6 O at 1.94 to 2.07 Å in the perfect crystal. The site of Ga that holds Li is of kind 2 of 2, which has 6 O at 1.94 to 2.07 Å in the perfect crystal.", "r²SCAN": -1.38, "HSE06": -1.4, "PBEsol": -1.33}, {"member": "Li_Ga–Li_Ga(0)", "note": "The O is on or near a site of its own, 2.1 Å from the nearest part of the defect, and has 1 O at 1.50 Å, 2 Ga at 1.96 to 2.14 Å and 1 Li at 2.05 Å. The site of Ga that holds Li is of kind 1 of 2, which has 4 O at 1.84 to 1.87 Å in the perfect crystal. The site of Ga that holds Li is of kind 1 of 2, which has 4 O at 1.84 to 1.87 Å in the perfect crystal. Another O shifts the other way, by -1.26 eV in r²SCAN. With the hole the lowest empty level lies only 0.13 eV in r²SCAN and 0.09 eV in PBEsol above the highest filled one, at this k-point. So some charge may have fallen towards that hole, or another final state may lie close by, and this shift is less sure.", "r²SCAN": 2.22, "HSE06": 2.49, "PBEsol": 2.05}], "agreement": {"margin": 0.1, "all methods": {"on_each_member's_sign": {"agree": 5, "disagree": 0}, "on_each_pair's_order": {"agree": 10, "disagree": 0}}, "HSE06 against r²SCAN": {"on_each_member's_sign": {"agree": 5, "disagree": 0}, "on_each_pair's_order": {"agree": 10, "disagree": 0}, "mean_difference": 0.066, "mean_absolute_difference_as_percent_of_the_mean_size": 7.0, "mean_absolute_difference_in_changes_between_members_as_percent_of_their_mean_size": 7.7}, "PBEsol against r²SCAN": {"on_each_member's_sign": {"agree": 5, "disagree": 0}, "on_each_pair's_order": {"agree": 10, "disagree": 0}, "mean_difference": -0.038, "mean_absolute_difference_as_percent_of_the_mean_size": 5.7, "mean_absolute_difference_in_changes_between_members_as_percent_of_their_mean_size": 5.9}}}]}